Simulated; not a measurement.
{"material": "C2/m SrBi₂O₄(100) on P6₃/mmc LiO(11-20)", "family": "junctions of semiconductors and insulators", "design": {"substrate": "LiO", "film": "SrBi2O4", "fit": 1}, "method": "One abrupt interface between two stoichiometric slabs in vacuum, at 0 K, with the film strained to the substrate. Indices are on the axes of each space group's standard setting. Each crystal was relaxed beforehand in r²SCAN+rVV10 in VASP. The learned potential PET-MAD ranked its faces and endings, and with D3 chose the arrangement, and but for magnetic metals and some other magnets set the film's thinning and inner displacements and each slab's far face, which DFT holds as they are. r²SCAN+rVV10 in our DFT code (PAW, 480 eV, dipole correction) relaxed up to 6 Å on each side of the interface, and the same atoms of each slab alone, for up to three pairs of endings. The values are those of the pair with the highest work of separation less the cost of its two cuts, which is the potential's less what the bare slabs gain in DFT. Band edges are those of the unstrained bulk crystals in HSE06, plus any spin–orbit shift from r²SCAN in VASP, lined up by the atoms' potentials in each slab's middle, and followed to the interface along any field there.", "check_against_measurements": {"summary": "The valence offsets were compared with published measurements on 103 pairs, whatever face was measured, and the conduction offsets on 40, many of them derived from measured gaps. They were 0.91 and 0.93 eV off (root mean square). Half of the valence offsets were within 0.38 eV, but 19 missed by over 1 eV, and the worst by 3.9 eV. Sorted afterwards, those with a face that is said to be made neutral by a partly filled plane, or with a warning of a field, did no better than predicting no change, and those with a gap of over 6 eV were about 1.2 eV off. The work and the dipole are unchecked. About a fifth of the library was added after this comparison: most of its magnets, ordered alloys and semimetals, every crystal of over 24 atoms, and those with Pr, Nd or a noble gas.", "properties": {"valence offset": {"bar": "missed, with a mean error in a change of 0.92 eV, against a bar of 0.35 and 1.76 for predicting no change", "least_change_taken_as_resolved": "0.95 eV"}, "conduction offset": {"bar": "missed, with a mean error in a change of 0.70 eV, against a bar of 0.35 and 1.42 for predicting no change", "least_change_taken_as_resolved": "0.95 eV"}}}, "known_limit": "Our DFT code often warns that a k-mesh, which is shifted off Γ, lacks the crystal's symmetry. For 107 bulk crystals with that warning, the HSE06 gaps were within 0.1 eV of VASP's. Its effect on the slabs is untested.", "warnings": ["Nothing tests how far the two crystals would react in time, or whether this interface could be grown. Other faces, endings or oxygen contents can give very different values."], "substrate": {"formula": "LiO", "space_group": "P6_3/mmc", "lattice_lengths_A": [3.1, 3.1, 7.562], "face": "(11-20)", "cells_in_the_ending": 1, "outer_planes_before_relaxing": "Li₄O₄, Li₄O₄ at 1.6 Å", "on_the_relaxed_bare_face": "each element's outermost atom lies at a depth of 0.0 Å for Li and 0.1 Å for O", "hse06_gap_eV": 4.36, "r2scan_rvv10_gap_without_spin_orbit_coupling_eV": 2.72, "spin_orbit_coupling_included": false, "bare_ionisation_energy_eV": 6.09, "bare_electron_affinity_eV": 1.73}, "film": {"formula": "SrBi2O4", "space_group": "C2/m", "lattice_lengths_A": [19.207, 4.337, 6.036], "face": "(100)", "cells_in_the_ending": 1, "outer_planes_before_relaxing": "BiO₂, Bi at 0.4 Å, O at 1.9 Å, O at 2.5 Å", "on_the_relaxed_bare_face": "each element's outermost atom lies at a depth of 0.0 Å for Bi, 0.3 Å for O and 3.0 Å for Sr", "note": "The lattice lengths are the unstrained crystal's, and the bare levels the strained film's.", "hse06_gap_eV": 3.53, "r2scan_rvv10_gap_without_spin_orbit_coupling_eV": 2.99, "spin_orbit_coupling_included": true, "bare_ionisation_energy_eV": 5.4, "bare_electron_affinity_eV": 1.87}, "fit": "3 cells of SrBi₂O₄(100) on 2 of LiO(11-20), with [011] along [0001], in 81.2 Å² and 260 atoms; the film is strained by +2.5% and +0.9% in the plane and −1.1% along its normal", "values": {"valence_offset_eV": 0.31, "conduction_offset_eV": -0.51, "work_of_separation_J_per_m2": 0.48, "shortest_distance_across_A": 1.98, "interface_dipole_eV": -0.37, "alignment": "straddling (type I), with the lower conduction edge in SrBi₂O₄ and the higher valence edge in SrBi₂O₄"}, "standard_errors": {}, "definitions": {"valence_offset_eV": "The film's valence edge less the substrate's.", "conduction_offset_eV": "The film's conduction edge less the substrate's.", "work_of_separation_J_per_m2": "The energy to part the interface into two relaxed slabs, with the film still strained.", "shortest_distance_across_A": "The shortest distance between an atom of the substrate and one of the film.", "interface_dipole_eV": "How far joining raises the film's levels against the substrate's, from where a common vacuum level puts them."}, "search": ["the learned potential PET-MAD, with D3's dispersion, relaxed 32 placings, and has a work of separation of 0.56 J/m² for this one", "LiO ends, before relaxing and in one cell of its face, in Li₄O₄, Li₄O₄ at 1.6 Å", "SrBi₂O₄ ends, before relaxing and in one cell of its face, in BiO₂, Bi at 0.4 Å, O at 1.9 Å, O at 2.5 Å"], "other_endings": [], "bonding": "shortest distance across 1.98 Å (O–Li, the film's atom first); contacts within 1.17 times their covalent radii and 0.7 Å of both atoms' shortest: O–Li 3.7 per nm² at 1.98–2.20 Å, Bi–Li 3.7 per nm² at 2.89–3.02 Å", "structure": {"cell_A": [[0.0, 7.562, 0.0], [-10.74, 0.0, 0.0], [0.0, 0.0, 48.0]], "symbols": "Li Li Li Li O O O O Li Li Li Li O O O O Li Li Li Li O O O O Li Li Li Li O O O O Li Li Li Li O O O O Li Li Li Li O O O O Li Li Li Li O O O O Li Li Li Li O O O O Li Li Li Li O O O O Li Li Li Li O O O O Li Li Li Li O O O O Li Li Li Li O O O O Li Li Li Li O O O O Li Li Li Li O O O O Li Li Li Li O O O O Li Li Li Li O O O O Li Li Li Li O O O O Li Li Li Li O O O O Li Li Li Li O O O O Li Li Li Li O O O O Li Li Li Li O O O O Li Li Li Li O O O O Bi O O Bi O O Sr Sr O O Bi O O Bi Bi O O Bi O O Sr Sr O O Bi O O Bi Bi O O Bi O O Sr Sr O O Bi O O Bi Bi O O Bi O O Sr Sr O O Bi O O Bi Bi O O Bi O O Sr Sr O O Bi O O Bi Bi O O Bi O O Sr Sr O O Bi O O Bi", "substrate_atoms": 176, "positions_from_the_learned_potential_A": [[-0.0, 0.0, 7.21], [-10.74, 3.78, 7.21], [-2.13, 1.89, 7.0], [-3.23, 5.67, 7.0], [-1.57, 4.91, 7.05], [-3.79, 2.65, 7.05], [-3.79, 1.13, 7.05], [-1.57, 6.43, 7.04], [-2.69, 0.0, 8.52], [-2.68, 3.78, 8.52], [-4.55, 1.89, 8.59], [-0.81, 5.67, 8.59], [-4.36, 4.91, 8.48], [-1.0, 2.65, 8.49], [-1.01, 1.13, 8.49], [-4.36, 6.43, 8.49], [-0.0, 0.0, 10.15], [-0.0, 3.78, 10.15], [-1.83, 1.89, 10.09], [-3.54, 5.67, 10.09], [-1.75, 4.91, 10.1], [-3.61, 2.66, 10.1], [-3.61, 1.13, 10.11], [-1.76, 6.44, 10.1], [-2.69, 0.0, 11.63], [-2.69, 3.78, 11.63], [-4.48, 1.89, 11.63], [-0.9, 5.67, 11.63], [-4.48, 4.9, 11.63], [-0.9, 2.66, 11.63], [-0.9, 1.12, 11.63], [-4.48, 6.44, 11.63], [-0.0, 0.0, 13.18], [-0.0, 3.78, 13.18], [-1.79, 1.89, 13.18], [-3.58, 5.67, 13.18], [-1.79, 4.9, 13.18], [-3.58, 2.66, 13.18], [-3.58, 1.12, 13.18], [-1.79, 6.44, 13.18], [-2.69, 0.0, 14.73], [-2.69, 3.78, 14.73], [-4.48, 1.89, 14.73], [-0.9, 5.67, 14.73], [-4.48, 4.9, 14.73], [-0.9, 2.66, 14.73], [-0.9, 1.12, 14.73], [-4.48, 6.44, 14.73], [-0.0, 0.0, 16.29], [-0.0, 3.78, 16.29], [-1.79, 1.89, 16.29], [-3.58, 5.67, 16.29], [-1.79, 4.9, 16.29], [-3.58, 2.66, 16.29], [-3.58, 1.12, 16.29], [-1.79, 6.44, 16.29], [-2.69, 0.0, 17.84], [-2.69, 3.78, 17.84], [-4.48, 1.89, 17.84], [-0.9, 5.67, 17.84], [-4.48, 4.9, 17.84], [-0.9, 2.66, 17.84], [-0.9, 1.12, 17.84], [-4.48, 6.44, 17.84], [-10.74, 7.55, 19.31], [-0.01, 3.79, 19.33], [-1.81, 1.93, 19.4], [-3.54, 5.62, 19.4], [-1.76, 4.93, 19.37], [-3.61, 2.64, 19.4], [-3.61, 1.11, 19.34], [-1.76, 6.46, 19.35], [-2.71, 0.06, 20.81], [-2.66, 3.62, 21.17], [-4.55, 1.9, 20.89], [-0.83, 5.69, 20.88], [-4.4, 4.84, 21.05], [-0.94, 2.71, 20.92], [-1.04, 1.21, 21.06], [-4.4, 6.36, 20.95], [-5.44, 7.51, 22.16], [-5.39, 3.73, 22.56], [-2.16, 1.19, 22.88], [-3.23, 5.8, 22.34], [-1.56, 5.06, 22.51], [-3.66, 2.42, 22.52], [-3.85, 0.94, 22.3], [-1.55, 6.57, 22.38], [-5.37, 0.0, 7.21], [-5.37, 3.78, 7.21], [-7.5, 1.89, 7.0], [-8.6, 5.67, 7.0], [-6.94, 4.91, 7.05], [-9.16, 2.65, 7.05], [-9.16, 1.13, 7.05], [-6.94, 6.43, 7.04], [-8.06, 0.0, 8.52], [-8.05, 3.78, 8.52], [-9.92, 1.89, 8.59], [-6.18, 5.67, 8.59], [-9.73, 4.91, 8.48], [-6.37, 2.65, 8.49], [-6.38, 1.13, 8.49], [-9.73, 6.43, 8.49], [-5.37, 0.0, 10.15], [-5.37, 3.78, 10.15], [-7.2, 1.89, 10.09], [-8.91, 5.67, 10.09], [-7.12, 4.91, 10.1], [-8.98, 2.66, 10.1], [-8.98, 1.13, 10.11], [-7.13, 6.44, 10.1], [-8.06, 0.0, 11.63], [-8.06, 3.78, 11.63], [-9.85, 1.89, 11.63], [-6.27, 5.67, 11.63], [-9.85, 4.9, 11.63], [-6.27, 2.66, 11.63], [-6.27, 1.12, 11.63], [-9.85, 6.44, 11.63], [-5.37, 0.0, 13.18], [-5.37, 3.78, 13.18], [-7.16, 1.89, 13.18], [-8.95, 5.67, 13.18], [-7.16, 4.9, 13.18], [-8.95, 2.66, 13.18], [-8.95, 1.12, 13.18], [-7.16, 6.44, 13.18], [-8.06, 0.0, 14.73], [-8.06, 3.78, 14.73], [-9.85, 1.89, 14.73], [-6.27, 5.67, 14.73], [-9.85, 4.9, 14.73], [-6.27, 2.66, 14.73], [-6.27, 1.12, 14.73], [-9.85, 6.44, 14.73], [-5.37, 0.0, 16.29], [-5.37, 3.78, 16.29], [-7.16, 1.89, 16.29], [-8.95, 5.67, 16.29], [-7.16, 4.9, 16.29], [-8.95, 2.66, 16.29], [-8.95, 1.12, 16.29], [-7.16, 6.44, 16.29], [-8.06, 0.0, 17.84], [-8.06, 3.78, 17.84], [-9.85, 1.89, 17.84], [-6.27, 5.67, 17.84], [-9.85, 4.9, 17.84], [-6.27, 2.66, 17.84], [-6.27, 1.12, 17.84], [-9.85, 6.44, 17.84], [-5.38, 7.55, 19.3], [-5.37, 3.77, 19.36], [-7.2, 1.91, 19.38], [-8.92, 5.66, 19.38], [-7.13, 4.91, 19.38], [-8.96, 2.66, 19.36], [-8.99, 1.13, 19.35], [-7.13, 6.44, 19.35], [-8.06, 7.53, 20.89], [-8.08, 3.88, 21.03], [-9.93, 1.95, 20.85], [-6.2, 5.6, 20.9], [-9.77, 4.94, 20.98], [-6.32, 2.67, 21.02], [-6.38, 1.15, 20.93], [-9.75, 6.45, 20.95], [-10.68, 0.07, 22.15], [-0.02, 3.81, 22.23], [-7.46, 1.9, 22.36], [-8.76, 5.84, 22.68], [-7.08, 4.98, 22.46], [-9.12, 2.67, 22.43], [-9.13, 1.16, 22.35], [-7.03, 6.48, 22.34], [-10.65, 3.99, 41.0], [-8.5, 3.23, 40.72], [-9.43, 5.71, 40.67], [-7.26, 5.0, 40.64], [-0.31, 3.41, 39.1], [-0.08, 7.53, 38.63], [-8.64, 3.03, 37.96], [-1.42, 1.87, 37.52], [-9.97, 4.94, 36.86], [-9.75, 1.49, 36.34], [-9.99, 4.9, 34.85], [-7.82, 4.2, 34.74], [-1.59, 1.64, 34.71], [-3.01, 3.42, 34.44], [-8.43, 3.33, 31.57], [-9.85, 5.12, 31.3], [-7.2, 5.08, 31.27], [-1.45, 1.85, 31.16], [-1.69, 5.26, 29.66], [-1.49, 1.78, 29.16], [-10.02, 4.86, 28.5], [-9.95, 1.18, 28.06], [-7.76, 4.29, 27.25], [-0.41, 3.28, 26.99], [-0.55, 6.86, 25.26], [-9.1, 6.15, 24.67], [-10.03, 1.05, 25.35], [-0.69, 2.9, 25.03], [-3.49, 6.51, 41.0], [-1.34, 5.75, 40.72], [-2.27, 0.67, 40.67], [-0.1, 7.52, 40.64], [-3.89, 5.93, 39.1], [-3.66, 2.49, 38.63], [-1.48, 5.55, 37.96], [-5.0, 4.39, 37.52], [-2.81, 7.46, 36.86], [-2.59, 4.01, 36.34], [-2.83, 7.43, 34.85], [-0.66, 6.72, 34.74], [-5.17, 4.16, 34.71], [-6.59, 5.94, 34.44], [-1.27, 5.85, 31.57], [-2.69, 0.08, 31.3], [-0.04, 0.04, 31.27], [-5.03, 4.37, 31.16], [-5.27, 0.22, 29.66], [-5.07, 4.3, 29.16], [-2.88, 7.4, 28.49], [-2.81, 3.7, 28.06], [-0.59, 6.79, 27.29], [-3.99, 5.81, 26.97], [-4.12, 1.85, 25.22], [-1.92, 1.13, 24.84], [-2.88, 3.61, 25.37], [-4.29, 5.41, 25.03], [-7.07, 1.47, 41.0], [-4.92, 0.71, 40.72], [-5.85, 3.19, 40.67], [-3.68, 2.48, 40.64], [-7.47, 0.89, 39.1], [-7.24, 5.01, 38.63], [-5.06, 0.51, 37.96], [-8.58, 6.91, 37.52], [-6.39, 2.42, 36.86], [-6.17, 6.54, 36.34], [-6.41, 2.38, 34.85], [-4.24, 1.68, 34.74], [-8.75, 6.68, 34.71], [-10.17, 0.9, 34.44], [-4.85, 0.81, 31.57], [-6.27, 2.6, 31.3], [-3.62, 2.56, 31.27], [-8.61, 6.89, 31.16], [-8.85, 2.74, 29.66], [-8.65, 6.82, 29.16], [-6.45, 2.35, 28.46], [-6.4, 6.23, 28.05], [-4.19, 1.78, 27.27], [-7.6, 0.75, 26.96], [-7.67, 4.36, 25.2], [-5.51, 3.63, 24.75], [-6.43, 6.11, 25.37], [-7.87, 0.38, 24.98]], "relaxed_positions_A": [[-0.0, 0.0, 7.21], [-10.74, 3.78, 7.21], [-2.13, 1.89, 7.0], [-3.23, 5.67, 7.0], [-1.57, 4.91, 7.05], [-3.79, 2.65, 7.05], [-3.79, 1.13, 7.05], [-1.57, 6.43, 7.04], [-2.69, 0.0, 8.52], [-2.68, 3.78, 8.52], [-4.55, 1.89, 8.59], [-0.81, 5.67, 8.59], [-4.36, 4.91, 8.48], [-1.0, 2.65, 8.49], [-1.01, 1.13, 8.49], [-4.36, 6.43, 8.49], [-0.0, 0.0, 10.15], [-0.0, 3.78, 10.15], [-1.83, 1.89, 10.09], [-3.54, 5.67, 10.09], [-1.75, 4.91, 10.1], [-3.61, 2.66, 10.1], [-3.61, 1.13, 10.11], [-1.76, 6.44, 10.1], [-2.69, 0.0, 11.63], [-2.69, 3.78, 11.63], [-4.48, 1.89, 11.63], [-0.9, 5.67, 11.63], [-4.48, 4.9, 11.63], [-0.9, 2.66, 11.63], [-0.9, 1.12, 11.63], [-4.48, 6.44, 11.63], [0.0, 0.0, 13.18], [0.0, 3.78, 13.18], [-1.79, 1.89, 13.18], [-3.58, 5.67, 13.18], [-1.79, 4.9, 13.18], [-3.58, 2.66, 13.18], [-3.58, 1.12, 13.18], [-1.79, 6.44, 13.18], [-2.69, 0.0, 14.73], [-2.69, 3.78, 14.73], [-4.48, 1.89, 14.73], [-0.9, 5.67, 14.73], [-4.48, 4.9, 14.73], [-0.9, 2.66, 14.73], [-0.9, 1.12, 14.73], [-4.48, 6.44, 14.73], [0.0, 0.0, 16.29], [0.0, 3.78, 16.29], [-1.79, 1.89, 16.29], [-3.58, 5.67, 16.29], [-1.79, 4.9, 16.29], [-3.58, 2.66, 16.29], [-3.58, 1.12, 16.29], [-1.79, 6.44, 16.29], [-2.69, 0.0, 17.84], [-2.69, 3.78, 17.84], [-4.48, 1.89, 17.84], [-0.9, 5.67, 17.84], [-4.48, 4.9, 17.84], [-0.9, 2.66, 17.84], [-0.9, 1.12, 17.84], [-4.48, 6.44, 17.84], [-10.74, 7.55, 19.33], [-0.01, 3.79, 19.35], [-1.81, 1.93, 19.4], [-3.54, 5.61, 19.41], [-1.76, 4.93, 19.38], [-3.61, 2.64, 19.4], [-3.61, 1.11, 19.34], [-1.76, 6.46, 19.35], [-2.71, 0.06, 20.83], [-2.66, 3.62, 21.19], [-4.55, 1.9, 20.91], [-0.84, 5.69, 20.89], [-4.4, 4.84, 21.06], [-0.94, 2.72, 20.92], [-1.05, 1.22, 21.07], [-4.4, 6.37, 20.96], [-5.44, 7.51, 22.19], [-5.39, 3.73, 22.59], [-2.16, 1.18, 22.91], [-3.24, 5.8, 22.37], [-1.56, 5.07, 22.54], [-3.66, 2.43, 22.54], [-3.85, 0.94, 22.33], [-1.57, 6.58, 22.38], [-5.37, 0.0, 7.21], [-5.37, 3.78, 7.21], [-7.5, 1.89, 7.0], [-8.6, 5.67, 7.0], [-6.94, 4.91, 7.05], [-9.16, 2.65, 7.05], [-9.16, 1.13, 7.05], [-6.94, 6.43, 7.04], [-8.06, 0.0, 8.52], [-8.05, 3.78, 8.52], [-9.92, 1.89, 8.59], [-6.18, 5.67, 8.59], [-9.73, 4.91, 8.48], [-6.37, 2.65, 8.49], [-6.38, 1.13, 8.49], [-9.73, 6.43, 8.49], [-5.37, 0.0, 10.15], [-5.37, 3.78, 10.15], [-7.2, 1.89, 10.09], [-8.91, 5.67, 10.09], [-7.12, 4.91, 10.1], [-8.98, 2.66, 10.1], [-8.98, 1.13, 10.11], [-7.13, 6.44, 10.1], [-8.06, 0.0, 11.63], [-8.06, 3.78, 11.63], [-9.85, 1.89, 11.63], [-6.27, 5.67, 11.63], [-9.85, 4.9, 11.63], [-6.27, 2.66, 11.63], [-6.27, 1.12, 11.63], [-9.85, 6.44, 11.63], [-5.37, 0.0, 13.18], [-5.37, 3.78, 13.18], [-7.16, 1.89, 13.18], [-8.95, 5.67, 13.18], [-7.16, 4.9, 13.18], [-8.95, 2.66, 13.18], [-8.95, 1.12, 13.18], [-7.16, 6.44, 13.18], [-8.06, 0.0, 14.73], [-8.06, 3.78, 14.73], [-9.85, 1.89, 14.73], [-6.27, 5.67, 14.73], [-9.85, 4.9, 14.73], [-6.27, 2.66, 14.73], [-6.27, 1.12, 14.73], [-9.85, 6.44, 14.73], [-5.37, 0.0, 16.29], [-5.37, 3.78, 16.29], [-7.16, 1.89, 16.29], [-8.95, 5.67, 16.29], [-7.16, 4.9, 16.29], [-8.95, 2.66, 16.29], [-8.95, 1.12, 16.29], [-7.16, 6.44, 16.29], [-8.06, 0.0, 17.84], [-8.06, 3.78, 17.84], [-9.85, 1.89, 17.84], [-6.27, 5.67, 17.84], [-9.85, 4.9, 17.84], [-6.27, 2.66, 17.84], [-6.27, 1.12, 17.84], [-9.85, 6.44, 17.84], [-5.38, 7.55, 19.33], [-5.37, 3.77, 19.39], [-7.2, 1.91, 19.39], [-8.92, 5.66, 19.39], [-7.13, 4.91, 19.38], [-8.96, 2.66, 19.36], [-8.99, 1.13, 19.35], [-7.13, 6.44, 19.35], [-8.06, 7.54, 20.92], [-8.08, 3.87, 21.05], [-9.92, 1.95, 20.87], [-6.21, 5.61, 20.92], [-9.77, 4.94, 20.99], [-6.33, 2.67, 21.04], [-6.38, 1.15, 20.94], [-9.75, 6.45, 20.96], [-10.68, 0.07, 22.17], [-0.02, 3.81, 22.24], [-7.45, 1.9, 22.39], [-8.77, 5.82, 22.69], [-7.08, 4.97, 22.48], [-9.12, 2.67, 22.45], [-9.12, 1.15, 22.36], [-7.04, 6.48, 22.36], [-10.64, 3.99, 41.0], [-8.49, 3.23, 40.72], [-9.42, 5.71, 40.67], [-7.25, 5.0, 40.63], [-0.31, 3.41, 39.1], [-0.08, 7.53, 38.62], [-8.64, 3.03, 37.95], [-1.41, 1.87, 37.51], [-9.96, 4.95, 36.85], [-9.75, 1.5, 36.34], [-9.98, 4.91, 34.84], [-7.81, 4.2, 34.73], [-1.59, 1.64, 34.71], [-3.01, 3.42, 34.43], [-8.42, 3.33, 31.56], [-9.85, 5.12, 31.29], [-7.2, 5.08, 31.26], [-1.45, 1.85, 31.16], [-1.68, 5.26, 29.66], [-1.48, 1.79, 29.15], [-10.01, 4.86, 28.52], [-9.94, 1.18, 28.05], [-7.76, 4.29, 27.26], [-0.4, 3.29, 26.97], [-0.55, 6.86, 25.27], [-9.1, 6.15, 24.68], [-10.04, 1.05, 25.35], [-0.7, 2.9, 25.03], [-3.48, 6.51, 41.0], [-1.33, 5.75, 40.72], [-2.26, 0.67, 40.67], [-0.09, 7.52, 40.63], [-3.89, 5.93, 39.1], [-3.66, 2.49, 38.62], [-1.48, 5.55, 37.95], [-4.99, 4.39, 37.51], [-2.8, 7.47, 36.85], [-2.59, 4.02, 36.34], [-2.82, 7.43, 34.84], [-0.65, 6.72, 34.73], [-5.17, 4.16, 34.71], [-6.59, 5.95, 34.43], [-1.26, 5.86, 31.56], [-2.69, 0.08, 31.29], [-0.04, 0.04, 31.26], [-5.03, 4.37, 31.16], [-5.26, 0.22, 29.66], [-5.06, 4.31, 29.15], [-2.87, 7.4, 28.51], [-2.8, 3.7, 28.06], [-0.58, 6.79, 27.3], [-3.99, 5.82, 26.95], [-4.12, 1.84, 25.24], [-1.92, 1.12, 24.87], [-2.88, 3.61, 25.38], [-4.3, 5.4, 25.02], [-7.06, 1.47, 41.0], [-4.91, 0.71, 40.72], [-5.84, 3.19, 40.67], [-3.67, 2.48, 40.63], [-7.47, 0.89, 39.1], [-7.24, 5.01, 38.62], [-5.06, 0.51, 37.95], [-8.57, 6.91, 37.51], [-6.38, 2.42, 36.85], [-6.17, 6.54, 36.34], [-6.4, 2.39, 34.84], [-4.23, 1.68, 34.73], [-8.75, 6.68, 34.71], [-10.17, 0.9, 34.43], [-4.84, 0.81, 31.56], [-6.27, 2.6, 31.29], [-3.62, 2.56, 31.26], [-8.61, 6.89, 31.16], [-8.84, 2.74, 29.66], [-8.64, 6.83, 29.16], [-6.45, 2.35, 28.48], [-6.4, 6.24, 28.04], [-4.18, 1.78, 27.28], [-7.59, 0.75, 26.94], [-7.68, 4.35, 25.21], [-5.52, 3.62, 24.79], [-6.44, 6.1, 25.38], [-7.87, 0.36, 24.96]], "largest_force_eV_per_A": 0.038}, "run_times": ["structure search with the learned potential PET-MAD and D3 (260 atoms): 587 s on 16 vCPUs (AMD EPYC).", "r²SCAN+rVV10 potentials and edges of a bulk crystal in our DFT code, 2 runs (8 to 14 atoms): 4 to 9 s each on 16 vCPUs (AMD EPYC).", "HSE06 band edges of a bulk crystal in our DFT code, 2 runs (8 to 14 atoms): 3 to 13 s each on 16 vCPUs (AMD EPYC).", "r²SCAN+rVV10 relaxation of a slab in our DFT code, 3 runs (84 to 260 atoms): 66 to 293 s each on 16 vCPUs (AMD EPYC).", "r²SCAN+rVV10 single point of a slab in our DFT code, 3 runs (84 to 260 atoms): 73 to 247 s each on 16 vCPUs (AMD EPYC, Intel Xeon)."]}